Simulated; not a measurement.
{"formula": "Sc4Rh3Au", "space_group": "P4/mmm", "property": "plasma frequency and Fermi velocity", "method": {"name": "r²SCAN", "program": "The DFT code and BoltzTraP2 26.3.1", "known_error": "In our tests on 28 metals, its plasma frequencies missed the measured ones by 13% in the median and were mostly too high, most of all in the magnets Fe and FeSn, at 1.7 and 2.6 times the measured."}, "notes": ["BoltzTraP2 interpolated the bands from 6510 irreducible k-points. The sums over the Fermi surface are at 300 K, without spin–orbit coupling. The plasma frequency is Drude's, unscreened. All electrons are taken to have one mean free path λ, which isn't calculated. Correlations that make electrons heavier are left out."], "values": {"plasma_frequency_eV": 4.81, "rms_fermi_velocity_1e5_m_per_s": 6.35, "resistivity_times_mean_free_path_1e-16_ohm_m2": 14.3, "lowest_plasma_frequency_eV": 4.43, "highest_plasma_frequency_eV": 5.5, "resistivity_times_mean_free_path_along_best_axis_1e-16_ohm_m2": 11.5, "resistivity_times_mean_free_path_along_worst_axis_1e-16_ohm_m2": 16.2}, "structure": {"cell": {"a": 3.199, "c": 13.504}, "sites": [["Sc", "2g", 0, 0, 0.1203], ["Sc", "2g", 0, 0, 0.362], ["Rh", "1c", 0.5, 0.5, 0], ["Rh", "2h", 0.5, 0.5, 0.2424], ["Au", "1d", 0.5, 0.5, 0.5]], "relaxed_in": "r²SCAN", "starting_structure": "a guess, made by putting other elements into another crystal's structure, and relaxing or resizing it with learned potentials"}, "ground_state": {"method": "r²SCAN", "program": "dft", "energy_above_hull_meV_per_atom": 15, "magnetic_order": "none"}, "notes_on_the_results": {"notes": ["The plasma frequency is 4.43 eV in the ab plane and 5.50 along c, with a root mean square of 4.81. On their own k-mesh, these sums have 0.38 states per eV and atom at the Fermi level.", "The resistivity times λ is 16.2 × 10⁻¹⁶ Ω m² in the ab plane and 11.5 along c, with a harmonic mean of 14.3."]}, "run_times": {"this_property": ["r²SCAN single point with band energies, 2 runs (8 atoms, 288 k-points): 19 s (bands at 70 k-points) and 25 s (bands at 156 k-points) on 4 vCPUs (AMD EPYC).", "r²SCAN single point with band energies, 14 runs (8 atoms, 288 k-points): from 8 s (bands at 320 k-points) to 26 s (bands at 1,302 k-points) on 16 vCPUs (AMD EPYC), summing to 4.0 min.", "BoltzTraP2, band interpolation and Boltzmann transport, 5 runs (8 atoms, 7 bands): from 9 s (70 irreducible k-points) to 54 s (2,420 irreducible k-points) on 4 vCPUs (AMD EPYC), summing to 1.9 min.", "BoltzTraP2, band interpolation and Boltzmann transport (8 atoms, 7 bands, 6,510 irreducible k-points): 4.7 min on 32 vCPUs (AMD EPYC).", "Together these used 3.7 vCPU-hours."]}}